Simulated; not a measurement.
{"formula": "Mg4B6O12Se", "space_group": "I-43m", "property": "phonon spectrum", "method": {"name": "harmonic phonons by finite displacements in r²SCAN", "program": "The DFT code for the forces and phonopy 4.13 for the interpolation, with our own scripts for the force constants and sums", "known_error": "In our tests of r²SCAN on insulators without moments, the highest optical frequency at Γ, without any longitudinal shift, was typically 1.3% from the measured one (91 crystals) and the entropy at 298 K 1.2% (62), with nine in ten within about 6 and 4%, but one soft polar mode was 30% too low."}, "notes": ["The force constants are from frozen waves at 3 distinct wavevectors, on a superlattice that is at least 13 Å across.", "The LO–TO splitting is from Born charges and ε∞ found by perturbation theory with r²SCAN.", "The optical frequencies at Γ are without the shift of the longitudinal modes.", "The sums over the modes are given whether or not the crystal survives to each temperature, and leave out anharmonicity and thermal expansion.", "An instability between the calculated wavevectors could be missed, as could a weak one to a uniform strain.", "The Debye temperature is that of a Debye spectrum with the same mean frequency, and can lie far from the usual one, which rests on the sound waves.", "The dispersion's lines are in the reciprocal axes of the conventional cell, and run from Γ up to the wave that doubles the primitive cell. A point with * is interpolated, which is least sure for the lowest branches, and can make a real mode imaginary. At ζ = 0 the longitudinal modes have their shift for that direction.", "The remaining notes are on the crystal's structure and ground state.", "The gap in r²SCAN is typically 20 to 30% too narrow, by our tests."], "values": {"has_imaginary_modes": false, "highest_frequency_cm-1": 1163, "optical_frequencies_at_gamma_cm-1": [135, 135, 135, 136, 136, 136, 172, 172, 172, 279, 305, 305, 318, 318, 318, 329, 329, 329, 332, 332, 332, 405, 405, 405, 423, 482, 482, 482, 491, 491, 491, 627, 627, 627, 675, 681, 681, 681, 710, 710, 710, 713, 713, 799, 799, 799, 823, 823, 841, 870, 870, 870, 893, 893, 893, 1010, 1010, 1010, 1054, 1054, 1054, 1092, 1092, 1100, 1100, 1100], "highest_longitudinal_frequency_at_gamma_cm-1": 1145, "frequencies_at_zone_boundary_cm-1": {"N": [81, 106, 113, 114, 131, 164, 164, 187, 193, 219, 232, 235, 261, 263, 267, 273, 290, 291, 299, 320, 327, 327, 342, 360, 397, 402, 417, 465, 465, 508, 510, 513, 533, 540, 559, 568, 583, 598, 667, 677, 698, 701, 704, 718, 723, 730, 784, 795, 846, 855, 858, 863, 875, 888, 890, 896, 907, 972, 978, 979, 1018, 1053, 1066, 1066, 1082, 1098, 1109, 1121, 1162], "H": [102, 102, 102, 181, 181, 181, 199, 199, 199, 238, 238, 259, 259, 259, 260, 260, 260, 296, 296, 296, 355, 355, 355, 363, 394, 394, 464, 464, 464, 484, 485, 485, 485, 594, 594, 594, 598, 598, 598, 614, 614, 674, 674, 758, 758, 758, 758, 862, 862, 862, 886, 886, 886, 888, 888, 888, 953, 953, 953, 989, 1010, 1021, 1021, 1021, 1091, 1091, 1153, 1153, 1153]}, "dispersion_cm-1": {"(ζ, 0, 0)": {"ζ = 0": [0, 0, 0, 135, 135, 136, 136, 136, 142, 172, 172, 194, 279, 305, 305, 318, 318, 318, 329, 329, 329, 332, 332, 354, 405, 405, 405, 423, 482, 482, 487, 491, 491, 491, 627, 627, 632, 675, 681, 681, 681, 710, 710, 713, 713, 729, 799, 799, 799, 823, 823, 841, 870, 870, 893, 893, 893, 995, 1010, 1010, 1023, 1054, 1054, 1092, 1092, 1100, 1100, 1100, 1145], "ζ = 1/2*": [93, 93, 111, 143, 143, 165, 165, 177, 180, 198, 209, 209, 255, 274, 291, 291, 297, 297, 312, 317, 317, 345, 345, 357, 393, 395, 441, 465, 465, 473, 499, 519, 519, 527, 567, 567, 602, 658, 658, 661, 673, 680, 690, 736, 736, 736, 758, 845, 845, 851, 863, 864, 864, 879, 891, 891, 907, 977, 977, 997, 1023, 1042, 1042, 1053, 1077, 1101, 1130, 1130, 1157], "ζ = 1": [102, 102, 102, 181, 181, 181, 199, 199, 199, 238, 238, 259, 259, 259, 260, 260, 260, 296, 296, 296, 355, 355, 355, 363, 394, 394, 464, 464, 464, 484, 485, 485, 485, 594, 594, 594, 598, 598, 598, 614, 614, 674, 674, 758, 758, 758, 758, 862, 862, 862, 886, 886, 886, 888, 888, 888, 953, 953, 953, 989, 1010, 1021, 1021, 1021, 1091, 1091, 1153, 1153, 1153]}, "(ζ, ζ, 0)": {"ζ = 0": [0, 0, 0, 135, 135, 136, 136, 136, 142, 172, 172, 194, 279, 305, 305, 318, 318, 318, 329, 329, 329, 332, 332, 354, 405, 405, 405, 423, 482, 482, 487, 491, 491, 491, 627, 627, 632, 675, 681, 681, 681, 710, 710, 713, 713, 729, 799, 799, 799, 823, 823, 841, 870, 870, 893, 893, 893, 995, 1010, 1010, 1023, 1054, 1054, 1092, 1092, 1100, 1100, 1100, 1145], "ζ = 1/4*": [68, 71, 111, 121, 126, 150, 157, 162, 164, 178, 189, 204, 278, 289, 292, 295, 304, 306, 316, 323, 327, 333, 339, 355, 400, 405, 412, 460, 472, 473, 498, 503, 510, 514, 590, 591, 609, 652, 675, 683, 694, 700, 708, 717, 719, 726, 784, 796, 824, 845, 852, 863, 865, 868, 891, 892, 897, 987, 995, 995, 1026, 1036, 1060, 1079, 1094, 1100, 1106, 1112, 1154], "ζ = 1/2": [81, 106, 113, 114, 131, 164, 164, 187, 193, 219, 232, 235, 261, 263, 267, 273, 290, 291, 299, 320, 327, 327, 342, 360, 397, 402, 417, 465, 465, 508, 510, 513, 533, 540, 559, 568, 583, 598, 667, 677, 698, 701, 704, 718, 723, 730, 784, 795, 846, 855, 858, 863, 875, 888, 890, 896, 907, 972, 978, 979, 1018, 1053, 1066, 1066, 1082, 1098, 1109, 1121, 1162]}, "(ζ, ζ, ζ)": {"ζ = 0": [0, 0, 0, 135, 135, 136, 136, 136, 142, 172, 172, 194, 279, 305, 305, 318, 318, 318, 329, 329, 329, 332, 332, 354, 405, 405, 405, 423, 482, 482, 487, 491, 491, 491, 627, 627, 632, 675, 681, 681, 681, 710, 710, 713, 713, 729, 799, 799, 799, 823, 823, 841, 870, 870, 893, 893, 893, 995, 1010, 1010, 1023, 1054, 1054, 1092, 1092, 1100, 1100, 1100, 1145], "ζ = 1/2*": [100, 100, 108, 108, 108, 193, 193, 193, 227, 227, 236, 236, 236, 246, 246, 246, 258, 317, 317, 317, 325, 338, 338, 338, 401, 401, 401, 461, 461, 528, 528, 528, 552, 552, 552, 552, 573, 633, 633, 633, 692, 692, 692, 739, 739, 778, 778, 778, 853, 853, 853, 878, 878, 878, 878, 892, 892, 981, 981, 981, 1026, 1026, 1094, 1094, 1094, 1102, 1102, 1102, 1135], "ζ = 1": [102, 102, 102, 181, 181, 181, 199, 199, 199, 238, 238, 259, 259, 259, 260, 260, 260, 296, 296, 296, 355, 355, 355, 363, 394, 394, 464, 464, 464, 484, 485, 485, 485, 594, 594, 594, 598, 598, 598, 614, 614, 674, 674, 758, 758, 758, 758, 862, 862, 862, 886, 886, 886, 888, 888, 888, 953, 953, 953, 989, 1010, 1021, 1021, 1021, 1091, 1091, 1153, 1153, 1153]}}, "density_of_states": {"bin_width_cm-1": 100, "percent_of_modes": [2, 11, 12, 12, 7, 10, 8, 8, 13, 5, 8, 5]}, "mean_frequency_cm-1": 585, "mean_frequency_by_element_cm-1": {"Mg": 328, "B": 834, "O": 583, "Se": 153}, "debye_temperature_of_the_mean_frequency_K": 1123, "widest_gap_cm-1": 27, "branch_groups": [{"branches": 24, "range_cm-1": [0, 364], "kinetic_energy_percent": {"O": 45, "Mg": 36, "Se": 12}}, {"branches": 45, "range_cm-1": [391, 1163], "kinetic_energy_percent": {"O": 56, "B": 37}}], "zero_point_energy_meV_per_atom": 108.9, "vibrational_free_energy_meV_per_atom": {"50 K": 109, "100 K": 108, "200 K": 104, "298 K": 94, "600 K": 38, "1000 K": -86}, "vibrational_entropy_J_per_K_mol_atoms": {"50 K": 0.5, "100 K": 2.2, "200 K": 6.8, "298 K": 11.5, "600 K": 23.8, "1000 K": 35.1}, "isochoric_heat_capacity_J_per_K_mol_atoms": {"50 K": 1.2, "100 K": 4.2, "200 K": 9.6, "298 K": 13.9, "600 K": 20.6, "1000 K": 23.2}, "isochoric_specific_heat_at_298_K_J_per_g_K": 0.74, "mean_on_site_force_constant_N_per_m": {"Mg": 187, "B": 487, "O": 399, "Se": 142}, "rms_displacement_along_one_axis_at_298_K_Å": {"Mg": 0.081, "B": 0.064, "O": 0.073, "Se": 0.083}, "rms_displacement_along_one_axis_at_0_K_Å": {"Mg": 0.052, "B": 0.049, "O": 0.051, "Se": 0.041}}, "structure": {"cell": {"a": 7.729}, "sites": [["Mg", "8c", 0.1868, 0.1868, 0.1868], ["B", "12d", 0.25, 0.5, 0], ["O", "24g", 0.1461, 0.1461, 0.4339], ["Se", "2a", 0, 0, 0]], "relaxed_in": "r²SCAN", "starting_structure": "a guess, made by putting other elements into another crystal's structure, and relaxing or resizing it with learned potentials"}, "ground_state": {"method": "r²SCAN", "program": "dft", "energy_above_hull_meV_per_atom": 0, "magnetic_order": "none"}, "notes_on_the_results": {"notes": ["The zone's boundary is listed only where a wave doubles the cell. The softest mode there has 56% of its kinetic energy on Se, 21% on Mg and 20% on O. Se moves furthest."]}, "run_times": {"this_property": ["r²SCAN single point (23 atoms, 4×4×4 k-mesh): 12 s on 4 vCPUs (AMD EPYC).", "r²SCAN single point, 32 runs: from 8 s (23 atoms, 4×4×4 k-mesh) to 21 s (46 atoms, 32 k-points) on 16 vCPUs, summing to 7.6 min.", "r²SCAN DFPT permittivity and Born charges with their ground state (23 atoms, 4×4×4 k-mesh, further k-points of its own for the field's response): 9 s on 16 vCPUs (AMD EPYC).", "phonopy, phonon spectrum and thermal properties from given force constants (23 atoms): 3 s on 4 vCPUs (AMD EPYC).", "phonopy, phonon density of states from given force constants (23 atoms): 2 s on 4 vCPUs (AMD EPYC).", "phonopy, phonon dispersion from given force constants (23 atoms): 2 s on 4 vCPUs (AMD EPYC).", "Together these used 2.1 vCPU-hours."]}}